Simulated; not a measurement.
{"reaction": "Ti(N(CH3)2)2Cl2 + SiH2 → Ti(N(CH3)2)2(SiH2Cl)Cl", "what": "Insertion in the gas: SiH2 inserts into the Ti–Cl bond.", "about": "One reaction of two uncharged molecules in the gas. The first is a precursor for atomic layer or chemical vapour deposition, a fragment of one or the product of its earlier exchanges, and the other a co-reactant, etchant, by-product or radical that it may meet. Such reactions run where doses overlap, and are only analogues of those on a surface. The reaction was listed by rule, so the same pair may react faster in another way, and its molecules may never have been made. Each is taken as a monomer, though some, such as BH3 and many of Al's, dimerise. Formulas show which atoms are joined, and no multiple bonds.", "method": {"program": "PySCF 2.15.1, in Gaussian basis sets with density fitting. Elements beyond Kr have scalar-relativistic core potentials, and lighter ones no relativity.", "search": "The learned potential OrbMol-v2 searched each molecule's shapes, conformers and spins. It sought the path from random guesses with the bonds half made, and by drawing the free molecules together, and followed each saddle down on both sides. Isomers of one complex are taken to interconvert freely.", "structures": "The lowest few forms of each molecule and the lowest path's saddles were relaxed in ωB97X-D3(BJ), in def2-TZVP with def2-SVP on C and H. So were that path's intermediates, and the reactants' complex and the deepest one where the potential binds them by over 34 kJ/mol, in one whole spin. That functional also gave the harmonic vibrations (by finite differences), the dipoles, the Mayer bond orders and the Hirshfeld charges, whose free atoms are spherical, spin-restricted Hartree–Fock ones.", "energies": "Single points on those structures in def2-TZVPD, with no counterpoise correction. ωB97M-V is the main method, and each molecule has the spin that is lowest in it. Open shells are unrestricted, and so is a singlet saddle, pair's complex or molecule with a partly filled d shell, where ωB97X-D3(BJ) finds that lower. Those states were tested for stability only in that functional, from which the others start. The d⁰ molecules of Cr, Ru and Os were tested too, unless a doubt says otherwise, but are taken as open shells only where all four functionals prefer that by 8 kJ/mol or more, since exact exchange favours it. Other singlet molecules are restricted and untested. r²SCAN has no exact exchange, and usually puts barriers too low. Spin–orbit coupling is left out, but for the levels of free O, OH and halogen atoms, which are from separate first-order PBE0 runs in our DFT code.", "thermal_terms": "Ideal gases at 1 bar, of rigid rotors with unscaled harmonic vibrations, each in one conformer. The entropy of modes under about 100 cm⁻¹ is damped by Grimme's formula. All the methods share these terms.", "rates": "Transition-state theory from the free reactants over each saddle, with Eckart's tunnelling. That is in series with their meeting, as hard spheres 5 Å across, and with the products' parting, by detailed balance with such a meeting (or for a single product, with its falling apart at kT/h). They're forward rates, in the limit of high pressure, with any complex in a steady state. An error of 10 kJ/mol changes one eightfold at 300 °C. The shared entropies' error can be tenfold too, and isn't in the spread."}, "known_errors": ["Against measurements on small molecules, ωB97M-V missed three of our five marks. Its reaction enthalpies are off by 7 kJ/mol on average (8%) in 27 cases with no transition metal, which passed, and by 20 (24%) in 14 with one, which missed. Its 16 rates of abstraction are off threefold on average, which passed. Its 12 other rates are off twentyfold, and their changes between like cases by 106%, which missed. The worst are its only two of transition metals: Ti(NMe2)4 with NH3 is ten million times too slow, for no known reason, and Fe(CO)4 with H2, which changes spin, 20,000 times too fast. Its 20 activation energies are off by 7 kJ/mol (42%), which missed. In that order CCSD(T), which lacks that Ti case, is off by 6%, 16%, elevenfold, eightfold and 21%. Four more cases have no calculated rate. Nearly all the rates are of silanes and germanes, and none is of Mo, W, Ru, Rh or Ir, nor of an exchange between centres, a silylation, an addition to an oxo or a transfer of O.", "In 47 random cases with a rate, most of them small, a separate search from other random starts gave one over ten times higher in 1 (2%), by 300,000 times, and over ten times lower in 2.", "DFT refines only the potential's lowest saddle for a stage, unless that fails. "], "molecules": {"Ti(N(CH3)2)2Cl2": {"spin": "singlet", "reacting_bonds": ["Ti–Cl 2.23 Å, order 1.03"], "dipole_D": 4.69, "symmetry_number": 1}, "SiH2": {"spin": "singlet", "dipole_D": 0.27, "symmetry_number": 2}, "Ti(N(CH3)2)2(SiH2Cl)Cl": {"spin": "singlet", "reacting_bonds": ["Ti–Si 2.52 Å, order 0.89", "Si–Cl 2.10 Å, order 1.01"], "dipole_D": 3.44, "symmetry_number": 1}}, "the_parted_bond_in_the_product": "Ti–Cl 3.67 Å, order 0.05", "reaction_enthalpy_at_298_K_kJ_mol": {"ωB97M-V": -147.1, "PW6B95-D3(BJ)": -155.8, "PBE0-D3(BJ)": -167.8, "r²SCAN-D4": -161.7, "range": "20.7 kJ/mol, 13% of their mean size", "signs": "agree"}, "of_which_zero_point_kJ_mol": 16.0, "reaction_entropy_at_298_K_J_mol_K": -157.9, "ωB97M-V_reaction_free_energy_at_1_bar_kJ_mol": {"100 °C": -87.5, "200 °C": -70.6, "300 °C": -53.8, "400 °C": -37.0}, "paths": [{"whole_spin": "singlet", "tries": 100, "path": "The lowest found. A lower one may exist.", "stages": [{"no_barrier": "On the potential the free reactants can fall together into the product with no barrier. ωB97X-D3(BJ) single points at 20 places on that approach, from +3 to -188 kJ/mol over those molecules in their lowest spins, show none over 4 kJ/mol, though one between two of them wouldn't show, and that functional and basis tend to bind more than ωB97M-V does."}], "lowest_complexes_found": [{"what": "an intermediate with both the old and the new bonds, off the path that was found", "enthalpy_over_the_free_reactants_at_298_K_kJ_mol": {"ωB97M-V": -96.4, "PW6B95-D3(BJ)": -115.5, "PBE0-D3(BJ)": -112.3, "r²SCAN-D4": -111.8, "range": "19.1 kJ/mol, 18% of their mean size", "signs": "agree"}, "entropy_at_298_K_J_mol_K": -168.6, "parting": ["Ti–Cl 2.48 Å, order 0.54"], "forming": ["Ti–Si 2.78 Å, order 0.40", "Si–Cl 2.27 Å, order 0.71"], "other_bonds_between_the_two": ["Ti–H 2.16 Å, order 0.21", "Ti–H 2.16 Å, order 0.18"], "charge_on_the_first_reactants_atoms_e": 0.07}]}], "rates": {"no_saddle": "The methods enter only by the reaction's free energy, so their agreement says nothing of the rate's error.", "°C": [100, 200, 300, 400], "log10_rate_constant_cm3_per_molecule_and_s": {"hard spheres": [-9.4, -9.3, -9.3, -9.2]}, "ωB97M-V_log10_chance_per_collision": [0.0, 0.0, 0.0, 0.0], "ωB97M-V_limited_at_300_°C_by": "the reactants' meeting, so this is only a ceiling, and the need to line up can make the real rate far lower"}, "doubts": ["A single product has to lose its energy in collisions, so at a reactor's low pressure the rate can be far lower, or the product may fall apart in another way."], "run_times": ["search over shapes, conformers and spins, with the learned potential OrbMol-v2, 3 runs (3 to 24 atoms): 13 to 94 s each on 4 vCPUs (AMD EPYC, Intel Xeon).", "ωB97X-D3(BJ) relaxations and vibrations, and single points in four functionals, in PySCF (21 atoms): 2,539 s on 8 vCPUs (AMD EPYC).", "ωB97X-D3(BJ) relaxations and vibrations, and single points in four functionals, in PySCF (3 atoms): 13 s on 4 vCPUs (AMD EPYC).", "ωB97X-D3(BJ) relaxations and vibrations, and single points in four functionals, in PySCF (24 atoms): 2,919 s on 16 vCPUs (AMD EPYC).", "search for a reaction's path, with the learned potential OrbMol-v2 (24 atoms): 778 s on 16 vCPUs (AMD EPYC).", "ωB97X-D3(BJ) single points along a path, in PySCF (24 atoms): 423 s on 16 vCPUs (AMD EPYC).", "ωB97X-D3(BJ) relaxation of a complex, its vibrations, and single points in four functionals, in PySCF (24 atoms): 3,815 s on 16 vCPUs (AMD EPYC)."]}